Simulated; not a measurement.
{"title": "Diffusion of Sb through TaB₂, as an interstitial", "series": ["Guests in TaB₂, between the sites", "Sb in conducting borides, oxides and phosphides, between the sites"], "method": "Plane-wave PAW DFT in our DFT code, in a neutral periodic cell of the ideal crystal, of fixed size, at 0 K, with no zero-point energy or spin–orbit coupling. The learned potential PET-OMat-S 1.0 proposed starting structures, and gives none of the values. r²SCAN relaxed them with quicker settings: a 2×2×2 k-mesh, a smearing of 0.2 eV, coarser grids, larger cores for a host's late metals, and plane waves that fade out around 390 eV. r²SCAN's energies are single points at those structures, on a 6×6×5 mesh (interpolated from a coarser one) with that cutoff at 390 eV and a search for lower electronic and magnetic states, and are extrapolated from a smearing of 0.1 eV to none. PBEsol, RPBE and optB86b-vdW gave single points on the coarse mesh, with spin only where r²SCAN has moments and with those structures stretched to each one's own lattice, and take r²SCAN's correction for the mesh. Tantalum has 13 valence electrons.", "search": "The potential found 39 forms and tried 194 paths between them. r²SCAN then made 37 relaxations, screened the saddles that could matter by single points, and made 27 climbing-image elastic bands, from bent starts. No saddle's vibrations were calculated. The search lets the guest push out a host atom that stays near, but adds no other defect to the ideal crystal. This is diffusion through the perfect lattice, while in a real film grain boundaries are often much faster.", "definitions": "The migration barrier is the highest saddle of the lowest path found on which the guest can travel without end, over the defect's lowest form. The highest saddle over the guest's own element is the solution energy plus the barrier. The guest comes from rhombohedral Sb. A relaxation volume is by how much the defect would swell the crystal at a fixed shape (which the bulk modulus also assumes), and directions are on the conventional cell's three axes.", "known_errors": "Interstitials' barriers in compounds haven't been checked against measurements. In tests, a final mesh 1.6 times as dense moved 9 barriers by 0.01 eV on average (0.4% of their size, and 0.03 eV at most), and 21 vacancies' formation energies by 0.03 eV on average (1.4% of their size, and 0.13 eV at most). Cells of twice the size moved 14 barriers by 0.09 eV on average (3.0% of their size, and 0.39 eV at most), and 12 vacancies' formation energies by 0.07 eV on average (2.3% of their size, and 0.29 eV at most). VASP in our DFT code's place moved 7 barriers by 0.01 eV on average (0.3% of their size, and 0.02 eV at most), and 4 vacancies' formation energies by 0.01 eV on average (0.3% of their size, and 0.02 eV at most). The search can miss a lower path or form. Of 53 routes that a test searched again, twice as hard and with other potentials, 4 ended with a saddle or a resting form over 0.1 eV lower, and 2 with one that much higher, by up to 23% of the barrier. ", "host": {"name": "TaB₂", "structure": "AlB₂ type", "space_group": "P6/mmm (191)", "r²SCAN lattice constants, Å": [3.09, 3.09, 3.304], "r²SCAN bulk modulus, GPa": 315, "supercell": "192 sites, at least 12.36 Å from their images", "formation energy, eV per atom": {"r²SCAN": -0.68, "PBEsol": -0.71, "RPBE": -0.63, "optB86b-vdW": -0.66}, "r²SCAN mean Bader charges, e": {"Ta": 1.53, "B": -0.76}}, "values": {"migration barrier, eV": {"r²SCAN": 1.96, "PBEsol": 1.95, "RPBE": 1.92, "optB86b-vdW": 1.86}, "solution energy, eV": {"r²SCAN": 14.41, "PBEsol": 14.38, "RPBE": 13.65, "optB86b-vdW": 13.94}, "highest saddle over the guest's own element, eV": {"r²SCAN": 16.37, "PBEsol": 16.33, "RPBE": 15.57, "optB86b-vdW": 15.81}, "directions": "That barrier is for travel within the (0 0 1) plane or any equivalent.", "migration barrier in all three dimensions (an upper bound), eV": {"r²SCAN": 4.81, "PBEsol": 4.45, "RPBE": 4.59, "optB86b-vdW": 4.46}, "agreement": "r²SCAN, PBEsol, RPBE and optB86b-vdW put the migration barrier from 1.86 to 1.96 eV, a spread of 5% of r²SCAN's value."}, "rates": {"about": "Each is log₁₀ of a rate in s⁻¹, as ν exp(−E/kT) with that functional's energy. ν is 14 THz, the frequency in a sine-shaped well of the limiting hop's r²SCAN height, length and mass. That leaves out the entropy and the number of equivalent hops, which can add two or more decades, and an error of 0.1 eV is 0.75 decades at 400 °C.", "one interstitial's passages over the highest saddle": {"100 °C": {"r²SCAN": -13.4, "PBEsol": -13.1, "RPBE": -12.8, "optB86b-vdW": -12.0}, "400 °C": {"r²SCAN": -1.5, "PBEsol": -1.4, "RPBE": -1.2, "optB86b-vdW": -0.8}, "800 °C": {"r²SCAN": 3.9, "PBEsol": 4.0, "RPBE": 4.1, "optB86b-vdW": 4.4}}}, "the lowest form, in r²SCAN": {"form": "The guest lies off the sites, 0.89 Å from the nearest. Empty or shared sites: B (0.9 Å from the guest), B (0.9 Å from the guest), B (3.1 Å from the guest), B (3.1 Å from the guest). An atom of B (3.2 Å from the guest) lies off the sites, 1.57 Å from an atom of B. An atom of B (3.2 Å from the guest) lies off the sites, 1.57 Å from an atom of B. An atom of B (3.2 Å from the guest) lies off the sites, 1.57 Å from an atom of B. An atom of B (3.2 Å from the guest) lies off the sites, 1.57 Å from an atom of B.", "guest's nearest atoms' distances, Å": {"B": [2.39, 2.4, 2.51, 2.53], "Ta": [2.57, 2.57, 2.6, 2.6]}, "guest's Bader charge, e": -0.14, "guest's Bader volume, Å³": 16.6, "guest's moment, μB": 0.0, "relaxation volume, Å³": 35.8, "atoms around the guest (x y z from it, Å)": "B -0.67 -2.29 0.00; B 2.33 -0.54 0.00; B -2.43 0.63 0.00; B 0.69 2.43 0.00; Ta 0.73 -1.21 -2.14; Ta 0.73 -1.21 2.14; Ta -0.89 1.58 -1.87; Ta -0.89 1.58 1.87; B 0.74 -2.96 -0.78; B 0.74 -2.96 0.78; Ta -2.41 -1.17 -1.68; Ta -2.41 -1.17 1.68; B 2.23 -2.11 0.78; B 2.23 -2.11 -0.78; Ta 2.25 1.51 -1.68; Ta 2.25 1.51 1.68; B -2.38 2.40 0.00; B -0.86 3.28 0.00"}, "the highest saddle, in r²SCAN": {"on a hop in which": "an atom of B moves 1.91 Å", "guest's nearest atoms' distances, Å": {"B": [2.22, 2.24, 2.36, 2.87], "Ta": [2.59, 2.61, 2.64, 2.69, 2.83, 2.84]}, "guest's moment, μB": 0.0, "relaxation volume, Å³": 37.3, "atoms around the guest (x y z from it, Å)": "B 1.78 1.32 0.02; B -1.82 1.32 -0.03; B 0.61 -2.23 -0.51; Ta 1.36 -0.64 -2.11; Ta -1.79 -0.58 1.82; Ta 1.51 -0.59 2.08; Ta -1.83 -0.58 -1.88; Ta -0.15 2.22 1.74; Ta -0.20 2.21 -1.76; B -1.65 -2.35 -0.06; B 1.75 -2.27 0.49; B 2.89 0.30 -0.78; B 3.00 0.37 0.76; B -3.26 0.33 -0.02; B 3.06 -1.24 0.11; B 1.46 2.99 -0.01; B -0.16 0.35 3.36; B -0.21 0.35 -3.42; B -1.69 3.04 -0.01"}, "path": {"about": "Energies here are r²SCAN's with the quicker settings, over form A, which is the lowest with the final ones. These hops can be repeated without end, and each round advances the guest by 1.55 Å along [1 0 0] on average.", "forms": {"A": {"energy, eV": 0.0, "form": "The guest lies off the sites, 0.89 Å from the nearest. Empty or shared sites: B (0.9 Å from the guest), B (0.9 Å from the guest), B (3.1 Å from the guest), B (3.1 Å from the guest). An atom of B (3.2 Å from the guest) lies off the sites, 1.57 Å from an atom of B. An atom of B (3.2 Å from the guest) lies off the sites, 1.57 Å from an atom of B. An atom of B (3.2 Å from the guest) lies off the sites, 1.57 Å from an atom of B. An atom of B (3.2 Å from the guest) lies off the sites, 1.57 Å from an atom of B."}, "B": {"energy, eV": 1.13, "form": "The guest is on a site of B, 0.58 Å from its centre. Empty or shared sites: B (1.2 Å from the guest), B (2.5 Å from the guest), B (3.0 Å from the guest). An atom of B (2.6 Å from the guest) lies off the sites, 1.54 Å from an atom of B. An atom of B (2.6 Å from the guest) lies off the sites, 1.54 Å from an atom of B. An atom of B (3.0 Å from the guest) lies off the sites, 1.54 Å from an atom of B. An atom of B (3.0 Å from the guest) lies off the sites, 1.54 Å from an atom of B."}, "C": {"energy, eV": 0.26, "form": "The guest is on a site of B, 0.23 Å from its centre. Empty or shared site: B (2.9 Å from the guest). An atom of B (3.0 Å from the guest) lies off the sites, 1.55 Å from an atom of B. An atom of B (3.0 Å from the guest) lies off the sites, 1.55 Å from an atom of B."}, "D": {"energy, eV": 0.71, "form": "The guest is on a site of B, 0.01 Å from its centre. Empty or shared site: B (1.8 Å from the guest). An atom of B (2.1 Å from the guest) lies off the sites, 1.58 Å from an atom of B. An atom of B (2.1 Å from the guest) lies off the sites, 1.58 Å from an atom of B."}, "E": {"energy, eV": 1.23, "form": "The guest is on a site of B, 0.1 Å from its centre. An atom of B (2.1 Å from the guest) lies off the sites, 1.67 Å from an atom of B."}, "F": {"energy, eV": 1.66, "form": "The guest is on a site of B, 0.15 Å from its centre. An atom of B (2.2 Å from the guest) lies off the sites, 1.64 Å from an atom of B."}, "G": {"energy, eV": 1.59, "form": "The guest is on a site of B, 0.1 Å from its centre. An atom of B (2.2 Å from the guest) lies off the sites, 1.57 Å from an atom of B."}}, "hops": [{"from": "A", "to": "B", "in which": "an atom of B moves 1.69 Å", "top, eV": 1.82}, {"from": "B", "to": "C", "in which": "an atom of B moves 1.91 Å", "top, eV": 1.95}, {"from": "C", "to": "D", "in which": "an atom of B moves 1.71 Å", "top, eV": 1.6}, {"from": "D", "to": "E", "in which": "an atom of B moves 0.7 Å and an atom of B moves 0.69 Å", "top, eV": 1.34}, {"from": "E", "to": "F", "in which": "an atom of B moves 0.76 Å", "top, eV": 1.82}, {"from": "F", "to": "G", "in which": "an atom of B moves 1.07 Å", "top, eV": 1.94}, {"from": "G", "to": "F", "in which": "an atom of B moves 1.07 Å", "top, eV": 1.94}, {"from": "F", "to": "E", "in which": "an atom of B moves 0.76 Å", "top, eV": 1.82}, {"from": "E", "to": "D", "in which": "an atom of B moves 0.7 Å and an atom of B moves 0.69 Å", "top, eV": 1.34}, {"from": "D", "to": "C", "in which": "an atom of B moves 1.71 Å", "top, eV": 1.6}, {"from": "C", "to": "B", "in which": "an atom of B moves 1.91 Å", "top, eV": 1.95}, {"from": "B", "to": "A", "in which": "an atom of B moves 1.69 Å", "top, eV": 1.82}]}, "notes_on_the_results": {"doubts": ["In r²SCAN this ideal crystal would gain by forming vacancies at any chemical potentials, so a real one probably differs from it, and nothing is given for an equilibrium."]}, "run_times": ["r²SCAN relaxation of the perfect supercell, in our DFT code (192 atoms): 106 s on 16 vCPUs (AMD EPYC).", "r²SCAN single points at the full cutoff, on the fine mesh with a search for lower electronic states, and on the coarse mesh, in our DFT code (192 atoms): 793 s on 16 vCPUs (AMD EPYC).", "single points in PBEsol, RPBE, optB86b-vdW, in our DFT code (192 atoms): 202 s on 8 vCPUs (AMD EPYC).", "relaxations of a reference crystal or molecule in each functional, in our DFT code, 8 runs (1 to 36 atoms): 5 to 56 s each on 8 vCPUs (AMD EPYC).", "a search for forms and paths with the learned potential PET-OMat-S 1.0, which only proposes structures (193 atoms): 6,013 s on 8 vCPUs (Intel Xeon).", "a stretch of the search for the lowest path, which is many r²SCAN relaxations and elastic bands, in our DFT code (193 atoms): 1,249 s on one H100.", "r²SCAN single points at the full cutoff, on the fine mesh with a search for lower electronic states, and on the coarse mesh, in our DFT code, 9 runs (193 atoms): 32 to 43 s each on one H100.", "single points in PBEsol, RPBE, optB86b-vdW, in our DFT code (193 atoms): 80 s on one H100."]}